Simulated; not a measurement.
{"material": "R-3m CuGaO₂(01-12) on F-43m CdSe(110)", "family": "junctions of semiconductors and insulators", "design": {"substrate": "CdSe F-43m", "film": "CuGaO2", "fit": 1}, "method": "One abrupt interface between two stoichiometric slabs in vacuum, at 0 K, with the film strained to the substrate. Indices are on the axes of each space group's standard setting. Each crystal was relaxed beforehand in r²SCAN+rVV10 in VASP. The learned potential PET-MAD ranked its faces and endings, and with D3 chose the arrangement, and but for magnetic metals and some other magnets set the film's thinning and inner displacements and each slab's far face, which DFT holds as they are. r²SCAN+rVV10 in our DFT code (PAW, 480 eV, dipole correction) relaxed up to 6 Å on each side of the interface, and the same atoms of each slab alone, for up to three pairs of endings. The values are those of the pair with the highest work of separation less the cost of its two cuts, which is the potential's less what the bare slabs gain in DFT. Band edges are those of the unstrained bulk crystals in HSE06, plus any spin–orbit shift from r²SCAN in VASP, lined up by the atoms' potentials in each slab's middle, and followed to the interface along any field there.", "check_against_measurements": {"summary": "The valence offsets were compared with published measurements on 103 pairs, whatever face was measured, and the conduction offsets on 40, many of them derived from measured gaps. They were 0.91 and 0.93 eV off (root mean square). Half of the valence offsets were within 0.38 eV, but 19 missed by over 1 eV, and the worst by 3.9 eV. Sorted afterwards, those with a face that is said to be made neutral by a partly filled plane, or with a warning of a field, did no better than predicting no change, and those with a gap of over 6 eV were about 1.2 eV off. The work and the dipole are unchecked. About a fifth of the library was added after this comparison: most of its magnets, ordered alloys and semimetals, every crystal of over 24 atoms, and those with Pr, Nd or a noble gas.", "properties": {"valence offset": {"bar": "missed, with a mean error in a change of 0.92 eV, against a bar of 0.35 and 1.76 for predicting no change", "least_change_taken_as_resolved": "0.95 eV"}, "conduction offset": {"bar": "missed, with a mean error in a change of 0.70 eV, against a bar of 0.35 and 1.42 for predicting no change", "least_change_taken_as_resolved": "0.95 eV"}}}, "known_limit": "Our DFT code often warns that a k-mesh, which is shifted off Γ, lacks the crystal's symmetry. For 107 bulk crystals with that warning, the HSE06 gaps were within 0.1 eV of VASP's. Its effect on the slabs is untested.", "warnings": ["Nothing tests how far the two crystals would react in time, or whether this interface could be grown. Other faces, endings or oxygen contents can give very different values."], "substrate": {"formula": "CdSe", "space_group": "F-43m", "lattice_lengths_A": [6.111, 6.111, 6.111], "face": "(110)", "cells_in_the_ending": 1, "outer_planes_before_relaxing": "CdSe, CdSe at 2.2 Å", "on_the_relaxed_bare_face": "each element's outermost atom lies at a depth of 0.0 Å for Se and 0.7 Å for Cd", "hse06_gap_eV": 1.39, "r2scan_rvv10_gap_without_spin_orbit_coupling_eV": 1.01, "spin_orbit_coupling_included": true, "bare_ionisation_energy_eV": 6.18, "bare_electron_affinity_eV": 4.79}, "film": {"formula": "CuGaO2", "space_group": "R-3m", "lattice_lengths_A": [2.96, 2.96, 17.18], "face": "(01-12)", "cells_in_the_ending": 1, "outer_planes_before_relaxing": "O, CuGa at 0.5 Å, O at 1.1 Å, O at 2.5 Å", "on_the_relaxed_bare_face": "each element's outermost atom lies at a depth of 0.0 Å for O, 0.5 Å for Cu and 0.6 Å for Ga", "note": "The lattice lengths are the unstrained crystal's, and the bare levels the strained film's.", "hse06_gap_eV": 2.44, "r2scan_rvv10_gap_without_spin_orbit_coupling_eV": 1.27, "spin_orbit_coupling_included": true, "bare_ionisation_energy_eV": 5.86, "bare_electron_affinity_eV": 3.42}, "fit": "3 cells of CuGaO₂(01-12) on 2 of CdSe(110), with [01-1-1] along [001], in 52.8 Å² and 152 atoms; the film is strained by +2.2% and −2.7% in the plane and +0.0% along its normal", "values": {"valence_offset_eV": -0.05, "conduction_offset_eV": 1.0, "work_of_separation_J_per_m2": 0.73, "shortest_distance_across_A": 2.46, "interface_dipole_eV": -0.38, "alignment": "between types I and II, as the two valence edges are nearly level"}, "standard_errors": {}, "definitions": {"valence_offset_eV": "The film's valence edge less the substrate's.", "conduction_offset_eV": "The film's conduction edge less the substrate's.", "work_of_separation_J_per_m2": "The energy to part the interface into two relaxed slabs, with the film still strained.", "shortest_distance_across_A": "The shortest distance between an atom of the substrate and one of the film.", "interface_dipole_eV": "How far joining raises the film's levels against the substrate's, from where a common vacuum level puts them."}, "search": ["the learned potential PET-MAD, with D3's dispersion, relaxed 32 placings, and has a work of separation of 0.71 J/m² for this one", "CdSe ends, before relaxing and in one cell of its face, in CdSe, CdSe at 2.2 Å", "CuGaO₂ ends, before relaxing and in one cell of its face, in O, CuGa at 0.5 Å, O at 1.1 Å, O at 2.5 Å"], "other_endings": [], "bonding": "shortest distance across 2.46 Å (O–Cd, the film's atom first); contacts within 1.17 times their covalent radii and 0.7 Å of both atoms' shortest: Cu–Cd 5.7 per nm² at 2.68–2.80 Å, Ga–Se 1.9 per nm² at 2.83 Å", "structure": {"cell_A": [[0.0, 6.111, 0.0], [-8.642, 0.0, 0.0], [0.0, 0.0, 57.6]], "symbols": "Cd Se Cd Se Cd Se Cd Se Cd Se Cd Se Cd Se Cd Se Cd Se Cd Se Cd Se Cd Se Cd Se Cd Se Cd Se Cd Se Cd Se Cd Se Cd Se Cd Se Cd Se Cd Se O Cu Ga O O Cu Ga O O Cu Ga O O Cu Ga O O Cu Ga O O Cu Ga O O Cu Ga O O Cu Ga O O Cu Ga O O Cu Ga O O Cu Ga O O Cu Ga O O Cu Ga O O Cu Ga O O Cu Ga O O Cu Ga O O Cu Ga O O Cu Ga O O Cu Ga O O Cu Ga O O Cu Ga O O Cu Ga O O Cu Ga O O Cu Ga O O Cu Ga O O Cu Ga O O Cu Ga O", "substrate_atoms": 44, "positions_from_the_learned_potential_A": [[-4.32, 0.48, 7.45], [-2.15, 1.69, 6.72], [-2.16, 3.07, 8.95], [-4.32, 4.6, 9.12], [-4.32, 0.04, 11.27], [-2.16, 1.57, 11.18], [-2.16, 3.06, 13.38], [-4.32, 4.58, 13.38], [-4.32, 0.0, 15.54], [-2.16, 1.53, 15.54], [-2.16, 3.06, 17.7], [-4.32, 4.58, 17.7], [-4.32, 0.0, 19.86], [-2.16, 1.53, 19.86], [-2.16, 3.06, 22.02], [-4.32, 4.58, 22.02], [-4.33, 0.07, 24.12], [-2.13, 1.52, 24.17], [-2.15, 3.04, 26.32], [-4.33, 4.52, 26.19], [-4.34, 5.98, 28.29], [-2.33, 1.61, 28.51], [-8.64, 0.48, 7.45], [-6.48, 1.69, 6.72], [-6.48, 3.07, 8.95], [-8.64, 4.6, 9.12], [-8.64, 0.04, 11.27], [-6.48, 1.57, 11.18], [-6.48, 3.06, 13.38], [0.0, 4.58, 13.38], [0.0, 0.0, 15.54], [-6.48, 1.53, 15.54], [-6.48, 3.06, 17.7], [0.0, 4.58, 17.7], [0.0, 0.0, 19.86], [-6.48, 1.53, 19.86], [-6.48, 3.06, 22.02], [0.0, 4.58, 22.02], [-0.01, 6.05, 24.21], [-6.53, 1.52, 24.17], [-6.52, 3.04, 26.32], [-0.01, 4.61, 26.45], [-0.02, 0.21, 28.45], [-6.35, 1.61, 28.52], [-1.47, 1.83, 50.88], [-1.47, 0.03, 50.35], [-2.91, 2.89, 50.32], [-4.35, 4.28, 50.0], [-2.91, 2.67, 48.39], [-2.91, 0.87, 47.92], [-1.47, 3.95, 47.99], [-2.91, 5.18, 47.48], [-1.47, 3.49, 46.04], [-1.47, 1.68, 45.52], [-2.91, 4.74, 45.52], [-4.35, 5.98, 45.0], [-2.91, 4.23, 43.58], [-2.91, 2.43, 43.07], [-1.47, 5.48, 43.07], [-2.91, 0.62, 42.55], [-1.47, 4.98, 41.13], [-1.47, 3.18, 40.61], [-2.91, 0.12, 40.61], [-4.35, 1.37, 40.09], [-2.91, 5.73, 38.67], [-2.91, 3.93, 38.15], [-1.47, 0.87, 38.15], [-2.91, 2.12, 37.64], [-1.47, 0.37, 36.21], [-1.47, 4.68, 35.7], [-2.91, 1.62, 35.7], [-4.35, 2.88, 35.18], [-2.92, 1.17, 33.75], [-2.92, 5.49, 33.23], [-1.48, 2.44, 33.27], [-2.91, 3.69, 32.73], [-1.42, 2.01, 31.36], [-1.45, 0.15, 30.91], [-2.88, 3.25, 30.72], [-4.35, 4.42, 30.22], [-4.35, 1.83, 50.88], [-4.35, 0.03, 50.35], [-5.79, 2.89, 50.32], [-7.23, 4.28, 50.0], [-5.79, 2.67, 48.39], [-5.79, 0.87, 47.92], [-4.35, 3.95, 47.99], [-5.79, 5.18, 47.48], [-4.35, 3.49, 46.04], [-4.35, 1.68, 45.52], [-5.79, 4.74, 45.52], [-7.23, 5.98, 45.0], [-5.79, 4.23, 43.58], [-5.79, 2.43, 43.07], [-4.35, 5.48, 43.07], [-5.79, 0.62, 42.55], [-4.35, 4.98, 41.13], [-4.35, 3.18, 40.61], [-5.79, 0.12, 40.61], [-7.23, 1.37, 40.09], [-5.79, 5.73, 38.67], [-5.79, 3.93, 38.15], [-4.35, 0.87, 38.15], [-5.79, 2.12, 37.64], [-4.35, 0.37, 36.21], [-4.35, 4.68, 35.7], [-5.79, 1.62, 35.7], [-7.22, 2.88, 35.21], [-5.78, 1.17, 33.75], [-5.78, 5.49, 33.23], [-4.35, 2.45, 33.21], [-5.78, 3.69, 32.73], [-4.35, 1.97, 31.26], [-4.35, 0.07, 31.0], [-5.82, 3.25, 30.71], [-7.25, 4.47, 30.31], [-7.23, 1.83, 50.88], [-7.23, 0.03, 50.35], [-0.03, 2.89, 50.32], [-1.47, 4.28, 50.0], [-0.03, 2.67, 48.39], [-0.03, 0.87, 47.92], [-7.23, 3.95, 47.99], [-0.03, 5.18, 47.48], [-7.23, 3.49, 46.04], [-7.23, 1.68, 45.52], [-0.03, 4.74, 45.52], [-1.47, 5.98, 45.0], [-0.03, 4.23, 43.58], [-0.03, 2.43, 43.07], [-7.23, 5.48, 43.07], [-0.03, 0.62, 42.55], [-7.23, 4.98, 41.13], [-7.23, 3.18, 40.61], [-0.03, 0.12, 40.61], [-1.47, 1.37, 40.09], [-0.03, 5.73, 38.67], [-0.03, 3.93, 38.15], [-7.23, 0.87, 38.15], [-0.03, 2.12, 37.64], [-7.23, 0.37, 36.21], [-7.23, 4.68, 35.7], [-0.03, 1.62, 35.7], [-1.48, 2.88, 35.21], [-0.03, 1.2, 33.78], [-0.02, 5.52, 33.33], [-7.22, 2.44, 33.27], [-0.03, 3.72, 32.87], [-7.28, 2.01, 31.35], [-7.25, 0.15, 30.91], [-0.03, 3.42, 30.96], [-1.45, 4.47, 30.32]], "relaxed_positions_A": [[-4.32, 0.48, 7.45], [-2.15, 1.69, 6.72], [-2.16, 3.07, 8.95], [-4.32, 4.6, 9.12], [-4.32, 0.04, 11.27], [-2.16, 1.57, 11.18], [-2.16, 3.06, 13.38], [-4.32, 4.58, 13.38], [-4.32, 0.0, 15.54], [-2.16, 1.53, 15.54], [-2.16, 3.06, 17.7], [-4.32, 4.58, 17.7], [-4.32, 0.0, 19.86], [-2.16, 1.53, 19.86], [-2.16, 3.06, 22.02], [-4.32, 4.58, 22.02], [-4.33, 0.07, 24.14], [-2.13, 1.52, 24.16], [-2.15, 3.04, 26.32], [-4.33, 4.53, 26.2], [-4.34, 5.99, 28.32], [-2.32, 1.6, 28.49], [-8.64, 0.48, 7.45], [-6.48, 1.69, 6.72], [-6.48, 3.07, 8.95], [-8.64, 4.6, 9.12], [-8.64, 0.04, 11.27], [-6.48, 1.57, 11.18], [-6.48, 3.06, 13.38], [0.0, 4.58, 13.38], [0.0, 0.0, 15.54], [-6.48, 1.53, 15.54], [-6.48, 3.06, 17.7], [0.0, 4.58, 17.7], [0.0, 0.0, 19.86], [-6.48, 1.53, 19.86], [-6.48, 3.06, 22.02], [0.0, 4.58, 22.02], [-0.01, 6.05, 24.22], [-6.52, 1.52, 24.16], [-6.52, 3.04, 26.32], [-0.01, 4.62, 26.45], [-0.02, 0.16, 28.53], [-6.36, 1.61, 28.49], [-1.47, 1.83, 50.88], [-1.47, 0.03, 50.35], [-2.91, 2.89, 50.32], [-4.35, 4.28, 50.0], [-2.91, 2.67, 48.39], [-2.91, 0.87, 47.92], [-1.47, 3.95, 47.99], [-2.91, 5.18, 47.48], [-1.47, 3.48, 46.04], [-1.47, 1.68, 45.52], [-2.91, 4.73, 45.52], [-4.35, 5.98, 45.0], [-2.91, 4.23, 43.58], [-2.91, 2.43, 43.07], [-1.47, 5.48, 43.06], [-2.91, 0.62, 42.55], [-1.47, 4.98, 41.13], [-1.47, 3.18, 40.61], [-2.91, 0.12, 40.61], [-4.35, 1.37, 40.09], [-2.91, 5.73, 38.67], [-2.91, 3.93, 38.15], [-1.47, 0.87, 38.15], [-2.91, 2.12, 37.63], [-1.47, 0.37, 36.21], [-1.47, 4.68, 35.7], [-2.91, 1.62, 35.69], [-4.35, 2.88, 35.18], [-2.92, 1.17, 33.75], [-2.92, 5.49, 33.24], [-1.48, 2.44, 33.27], [-2.92, 3.69, 32.73], [-1.42, 2.0, 31.36], [-1.44, 0.13, 30.95], [-2.88, 3.25, 30.74], [-4.35, 4.42, 30.22], [-4.35, 1.83, 50.88], [-4.35, 0.03, 50.35], [-5.79, 2.89, 50.32], [-7.23, 4.28, 50.0], [-5.79, 2.67, 48.39], [-5.79, 0.87, 47.92], [-4.35, 3.95, 47.99], [-5.79, 5.18, 47.48], [-4.35, 3.48, 46.04], [-4.35, 1.68, 45.52], [-5.79, 4.73, 45.52], [-7.23, 5.98, 45.0], [-5.79, 4.23, 43.58], [-5.79, 2.43, 43.07], [-4.35, 5.48, 43.06], [-5.79, 0.62, 42.55], [-4.35, 4.98, 41.13], [-4.35, 3.18, 40.61], [-5.79, 0.12, 40.61], [-7.23, 1.37, 40.09], [-5.79, 5.73, 38.67], [-5.79, 3.93, 38.15], [-4.35, 0.87, 38.15], [-5.79, 2.12, 37.63], [-4.35, 0.37, 36.21], [-4.35, 4.68, 35.7], [-5.79, 1.62, 35.69], [-7.22, 2.88, 35.2], [-5.78, 1.17, 33.75], [-5.78, 5.49, 33.24], [-4.35, 2.45, 33.22], [-5.78, 3.69, 32.73], [-4.35, 1.96, 31.26], [-4.35, 0.07, 31.0], [-5.82, 3.25, 30.73], [-7.25, 4.46, 30.32], [-7.23, 1.83, 50.88], [-7.23, 0.03, 50.35], [-0.03, 2.89, 50.32], [-1.47, 4.28, 50.0], [-0.03, 2.67, 48.39], [-0.03, 0.87, 47.92], [-7.23, 3.95, 47.99], [-0.03, 5.18, 47.48], [-7.23, 3.48, 46.04], [-7.23, 1.68, 45.52], [-0.03, 4.73, 45.52], [-1.47, 5.98, 45.0], [-0.03, 4.23, 43.58], [-0.03, 2.43, 43.07], [-7.23, 5.48, 43.06], [-0.03, 0.62, 42.55], [-7.23, 4.98, 41.13], [-7.23, 3.18, 40.61], [-0.03, 0.12, 40.61], [-1.47, 1.37, 40.09], [-0.03, 5.73, 38.67], [-0.03, 3.93, 38.15], [-7.23, 0.87, 38.15], [-0.03, 2.12, 37.63], [-7.23, 0.37, 36.21], [-7.23, 4.68, 35.7], [-0.03, 1.62, 35.69], [-1.48, 2.88, 35.2], [-0.03, 1.2, 33.78], [-0.03, 5.52, 33.32], [-7.22, 2.44, 33.27], [-0.03, 3.72, 32.86], [-7.28, 2.0, 31.35], [-7.26, 0.13, 30.95], [-0.03, 3.4, 30.95], [-1.45, 4.46, 30.32]], "largest_force_eV_per_A": 0.064}, "run_times": ["structure search with the learned potential PET-MAD and D3 (152 atoms): 329 s on 16 vCPUs (AMD EPYC).", "r²SCAN+rVV10 potentials and edges of a bulk crystal in our DFT code, 2 runs (2 to 4 atoms): 4 to 6 s each on 16 vCPUs (AMD EPYC, Intel Xeon).", "HSE06 band edges of a bulk crystal in our DFT code, 2 runs (2 to 4 atoms): 11 to 13 s each on 16 vCPUs (Intel Xeon).", "r²SCAN+rVV10 relaxation of a slab in our DFT code, 3 runs (44 to 152 atoms): 63 to 428 s each on 16 vCPUs (Intel Xeon).", "r²SCAN+rVV10 single point of a slab in our DFT code, 3 runs (44 to 152 atoms): 38 to 574 s each on 16 vCPUs (AMD EPYC, Intel Xeon)."]}